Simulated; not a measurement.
{"property": "how strain changes a point defect's energies", "host": "wurtzite GaN", "formula": "GaN", "defect": "a vacancy of Ga", "symbol": "v_Ga", "method": "Plane-wave PAW DFT, in a supercell of 300 sites with one k-point at Γ, Gaussian smearing of 0.01 eV and no symmetry, at 0 K and without vibrations, dispersion or spin–orbit coupling. Each charge starts from its own lowest site, structure and spin, which a search of many sites, rebonded shapes and random moves had found in r²SCAN and HSE06, without strain and with an older build. HSE06 relaxed the atoms to 0.005 eV/Å without strain, and to 0.01 at each strain of the series. DD-r²SCAN and r²SCAN each moved the atoms again, without strain. Each method has its own lattice and elastic constants, and its cutoff's middle is 510 eV in HSE06, 570 eV in DD-r²SCAN and 570 eV in r²SCAN. DD-r²SCAN is a dielectric-dependent global hybrid on r²SCAN, whose 18.4% of exact exchange is the inverse of r²SCAN's optical permittivity. G₀W₀ gives only the slope of the host's gap, on r²SCAN's orbitals and lattice and among 6×6×2 k-points, and warned that its gap or screening isn't converged. Each relaxed cell was searched for lower electronic states, with an open shell's net spin held. A strained one starts from the unstrained structure and magnetic order, so another form may come lower under strain. Dipoles come from the stress less the perfect supercell's, averaged over the defect's own symmetry. Charged formation energies have Kumagai and Oba's correction, with r²SCAN's static permittivity and its slope in the strain. Their dipoles take the band edge's own slope, in place of the program's estimated offset.", "known_error": "Against measurements, and as a share of their mean size, HSE06 missed the volumes of 12 dopants in Si, Ge, GaAs and diamond by 20% on average, the pressure shifts of 16 levels in Si, Ge, GaAs and InP by 19%, and the traceless dipoles of 6 defects in Si and diamond by 26%, with every clear sign right. Most of those levels' shifts are largely the band's own. No other host was checked, and so no oxide or nitride.", "definitions": "Strain and stress are positive in tension. The conventional cell's a lies along x and its b in the plane of x and y, and tensors are listed as xx, yy, zz, yz, xz and xy. The elastic dipole is minus the formation energy's slope in the strain, with the atoms' chemical potentials fixed. The relaxation volume is that energy's slope in the pressure, where 1 Å³ is 6.24 meV/GPa. It's the crystal's change of volume at a fixed number of sites. An atom's listed neighbours are only its nearest, and may leave out bonds that are over about a tenth longer. So these volumes and the series leave out the new site that a vacancy's atom may take elsewhere, which its formation volume and enthalpy would include. A charged defect's values depend on where its electrons go, and have the Fermi level tied to the valence band's top unless they name the conduction band. Where a strain splits either edge, dipoles and slopes take its mean, while the series takes the highest valence state and the lowest conduction one. Under biaxial strain the crystal is a film on the named plane with a free face, and under uniaxial stress a bar along the named direction with free sides, both by linear elasticity. Slopes are for the printed orientation under each equivalent plane or direction. The series takes at each sign the one that lowers the energy most, as if the defect could turn. Each charge is oriented and turned by itself, so the difference of two charges' printed slopes needn't be a level's. The values hold only for the printed form and its copies under the host's symmetry. Any form on an unlike site or along an unlike bond (basal instead of along c, or the reverse) wasn't strained, though it can lie close in energy and have slopes of the other sign.", "notes": ["At the charge +1: Another spin lay close in the search, so the spin is uncertain.", "At the charge 0: Another spin lay close in the search, so the spin is uncertain.", "By the search it can also take the charge -3 and -2, at which it wasn't strained."], "host_crystal": {"space_group": "P6_3mc", "a_b_c_Å": {"HSE06": [3.185, 3.185, 5.178], "DD-r²SCAN": [3.171, 3.171, 5.157], "r²SCAN": [3.184, 3.184, 5.184]}, "volume_per_atom_Å3": {"HSE06": 11.37, "DD-r²SCAN": 11.23, "r²SCAN": 11.38}, "bulk_modulus_GPa": {"HSE06": 199, "DD-r²SCAN": 209, "r²SCAN": 196}, "elastic_constants_in_HSE06_GPa": {"C11": 368, "C12": 134, "C13": 96, "C33": 402, "C44": 101, "C66": 117}, "band_gap_eV": {"HSE06": 3.22, "DD-r²SCAN": 3.81, "r²SCAN": 2.37}, "gap_under_pressure_meV_per_GPa": {"HSE06": 38.6, "DD-r²SCAN": 37.6, "r²SCAN": 35.7, "G₀W₀": 46.2}, "dipole_to_add_per_unit_charge_for_the_conduction_band_in_HSE06_eV": [5.9, 5.9, 11.2, 0.0, 0.0, 0.0]}, "states": [{"charge": 1, "net_spin_μB": 0, "structure_in_HSE06": {"point_group_within_0.1_Å": "3m", "in_words": "A site of Ga, which in the perfect crystal has 4 neighbours at a mean 1.95 Å, is empty, with 4 N at 2.20 to 2.21 Å from its middle. The largest moments, in μB, are 0.76 on N, 0.76 on N, -0.75 on N and -0.75 on N.", "nearest_atoms_Å": ["N 0.00 2.08 -0.71", "N -1.80 -1.04 -0.72", "N 1.80 -1.04 -0.71", "N 0.00 0.00 2.21"]}, "elastic_dipole_eV": {"HSE06": [9.2, 9.2, 7.2, 0.0, 0.0, 0.0], "DD-r²SCAN": [9.1, 9.1, 7.1, 0.0, 0.0, 0.0], "r²SCAN": [7.9, 7.9, 5.8, 0.0, 0.0, 0.0]}, "relaxation_volume_Å3": {"HSE06": 6.9, "DD-r²SCAN": 6.5, "r²SCAN": 5.9}, "relaxation_volume_with_the_Fermi_level_at_the_conduction_band_Å3": {"HSE06": 13.1, "DD-r²SCAN": 12.5, "r²SCAN": 11.6}, "slopes_of_the_formation_energy": {"meV_per_%_of_biaxial_strain": {"(0 0 1)": {"HSE06": -149, "DD-r²SCAN": -148, "r²SCAN": -131}}, "meV_per_%_of_strain_under_uniaxial_stress": {"[1 0 0], [1 1 0], [0 1 0]": {"HSE06": -51, "DD-r²SCAN": -50}}}}, {"charge": 0, "net_spin_μB": 3, "structure_in_HSE06": {"point_group_within_0.04_Å": "3m", "in_words": "A site of Ga, which in the perfect crystal has 4 neighbours at a mean 1.95 Å, is empty, with 4 N at 2.14 Å from its middle. The largest moments, in μB, are 0.61 on N, 0.60 on N, 0.60 on N and 0.60 on N.", "nearest_atoms_Å": ["N 0.00 0.00 2.14", "N 1.75 -1.01 -0.70", "N -1.75 -1.01 -0.70", "N 0.00 2.02 -0.70"]}, "elastic_dipole_eV": {"HSE06": [3.8, 3.8, 3.9, 0.0, 0.0, 0.0], "DD-r²SCAN": [3.5, 3.5, 3.6, 0.0, 0.0, 0.0], "r²SCAN": [3.1, 3.1, 3.2, 0.0, 0.0, 0.0]}, "relaxation_volume_Å3": {"HSE06": 3.1, "DD-r²SCAN": 2.7, "r²SCAN": 2.6}, "slopes_of_the_formation_energy": {"meV_per_%_of_biaxial_strain": {"(0 0 1)": {"HSE06": -58, "DD-r²SCAN": -53, "r²SCAN": -46}}, "meV_per_%_of_strain_under_uniaxial_stress": {"[1 0 0], [1 1 0], [0 1 0]": {"DD-r²SCAN": -18, "r²SCAN": -16}}}}, {"charge": -1, "net_spin_μB": 2, "structure_in_HSE06": {"point_group_within_0.04_Å": "m", "in_words": "A site of Ga, which in the perfect crystal has 4 neighbours at a mean 1.95 Å, is empty, with 4 N at 2.08 to 2.21 Å from its middle. The largest moments, in μB, are 0.73 on N and 0.73 on N.", "nearest_atoms_Å": ["N 0.00 -0.03 2.07", "N 0.00 1.96 -0.70", "N 1.80 -1.04 -0.73", "N -1.80 -1.04 -0.73"]}, "elastic_dipole_eV": {"HSE06": [2.9, 3.0, 7.1, -0.8, 0.0, 0.0], "DD-r²SCAN": [2.6, 2.7, 7.0, -0.9, 0.0, 0.0], "r²SCAN": [1.0, 1.1, 6.2, -0.9, 0.0, 0.0]}, "relaxation_volume_Å3": {"HSE06": 3.5, "DD-r²SCAN": 3.2, "r²SCAN": 2.3}, "relaxation_volume_with_the_Fermi_level_at_the_conduction_band_Å3": {"HSE06": -2.7, "DD-r²SCAN": -2.9, "r²SCAN": -3.5}, "slopes_of_the_formation_energy": {"meV_per_%_of_biaxial_strain": {"(0 0 1)": {"HSE06": -25, "DD-r²SCAN": -19, "r²SCAN": 9}}, "meV_per_%_of_strain_under_uniaxial_stress": {"[1 0 0]": {"HSE06": -7, "DD-r²SCAN": -5, "r²SCAN": 3}, "[1 1 0], [0 1 0]": {"HSE06": -9, "DD-r²SCAN": -7, "r²SCAN": 3}}}}], "levels": [{"transition": "(+1/0)", "above_the_valence_band_eV": {"HSE06": 0.69, "DD-r²SCAN": 1.01, "r²SCAN": 0.02}, "growth_of_its_distance_from_the_valence_band_meV_per_GPa": {"HSE06": -24, "DD-r²SCAN": -23, "r²SCAN": -21}, "growth_of_its_distance_from_the_conduction_band_meV_per_GPa": {"HSE06": 62, "DD-r²SCAN": 61, "r²SCAN": 56}}, {"transition": "(0/-1)", "above_the_valence_band_eV": {"HSE06": 1.46, "DD-r²SCAN": 1.7, "r²SCAN": 1.01}, "growth_of_its_distance_from_the_valence_band_meV_per_GPa": {"HSE06": 2, "DD-r²SCAN": 3, "r²SCAN": -2}, "growth_of_its_distance_from_the_conduction_band_meV_per_GPa": {"HSE06": 36, "DD-r²SCAN": 35, "r²SCAN": 38}}], "agreement_of_the_methods": "Each of the defect's volumes and slopes has 3 methods. Of the 14 that aren't close to zero, they differ on the sign of 2 (the biaxial slope for the charge -1 on (0 0 1) and the uniaxial slope for the charge -1 on [1 1 0]), and their range is a median 16% of the largest size. They agree on the order of the charges' volumes.", "series_in_HSE06": {"hydrostatic_pressure": {"volume_change_%": [-1.5, 0.0, 1.5], "pressure_GPa": [3.09, 0.0, -2.88], "band_gap_eV": [3.341, 3.225, 3.11], "charge_+1": {"change_in_formation_energy_meV": [122, 0, -133], "the_same_at_the_conduction_band_meV": [238, 0, -248], "mean_distance_from_an_empty_site_of_Ga_to_its_neighbours_Å": [2.171, 2.203, 2.234]}, "charge_0": {"change_in_formation_energy_meV": [50, 0, -65], "mean_distance_from_an_empty_site_of_Ga_to_its_neighbours_Å": [2.103, 2.138, 2.172]}, "charge_-1": {"change_in_formation_energy_meV": [56, 0, -73], "mean_distance_from_an_empty_site_of_Ga_to_its_neighbours_Å": [2.107, 2.142, 2.176]}, "(+1/0)_above_the_valence_band_eV": [0.62, 0.691, 0.759], "(0/-1)_above_the_valence_band_eV": [1.466, 1.459, 1.452]}, "biaxial_strain_on_(0 0 1)": {"strain_%": [-2.0, -1.0, 0.0, 1.0, 2.0], "stress_GPa": [-9.77, -4.71, 0.0, 4.37, 8.4], "volume_change_per_unit_strain": 1.52, "band_gap_eV": [3.321, 3.282, 3.225, 3.094, 2.944], "rise_of_the_valence_top_beyond_its_mean_slope_meV": [15, 4, 0, 62, 137], "charge_+1": {"change_in_formation_energy_meV": [243, 136, 0, -102, -217], "the_same_at_the_conduction_band_meV": [339, 193, 0, -233, -498], "mean_distance_from_an_empty_site_of_Ga_to_its_neighbours_Å": [2.139, 2.171, 2.203, 2.233, 2.263]}, "charge_0": {"change_in_formation_energy_meV": [42, 40, 0, -74, -179], "mean_distance_from_an_empty_site_of_Ga_to_its_neighbours_Å": [2.07, 2.104, 2.138, 2.172, 2.206]}, "charge_-1": {"change_in_formation_energy_meV": [-51, 0, 0, -105, -256], "mean_distance_from_an_empty_site_of_Ga_to_its_neighbours_Å": [2.064, 2.104, 2.142, 2.179, 2.217]}, "(+1/0)_above_the_valence_band_eV": [0.49, 0.595, 0.691, 0.718, 0.729], "(0/-1)_above_the_valence_band_eV": [1.366, 1.42, 1.459, 1.429, 1.382]}, "uniaxial_stress_along_[1 0 0]_unless_another_is_named": {"strain_%": [-1.0, 0.0, 1.0], "stress_GPa": [-3.15, 0.0, 3.02], "volume_change_per_unit_strain": 0.52, "band_gap_eV": [3.206, 3.225, 3.166], "rise_of_the_valence_top_beyond_its_mean_slope_meV": [39, 0, 36], "charge_+1": {"change_in_formation_energy_meV": [81, 0], "the_same_at_the_conduction_band_meV": [62, 0, -79], "mean_distance_from_an_empty_site_of_Ga_to_its_neighbours_Å": [2.192, 2.203, 2.214]}, "charge_0": {"change_in_formation_energy_meV": [13, 0, -26], "mean_distance_from_an_empty_site_of_Ga_to_its_neighbours_Å": [2.127, 2.138, 2.15]}, "charge_-1": {"direction": ["[1 0 0]", null, "[1 1 0]"], "change_in_formation_energy_meV": [-38, 0, -51], "mean_distance_from_an_empty_site_of_Ga_to_its_neighbours_Å": [2.128, 2.142, 2.154]}, "(+1/0)_above_the_valence_band_eV": [0.624, 0.691, 0.685], "(0/-1)_above_the_valence_band_eV": [1.409, 1.459, 1.434]}}, "run_times": ["HSE06 relaxation and search for lower states of the perfect supercell, in the DFT code (300 atoms): 44 s on one H100.", "HSE06 relaxation and search for lower states, in the DFT code, 3 runs (299 atoms): 46 to 72 s each on one H200.", "HSE06 relaxations and searches for lower states under strain of the perfect supercell, in the DFT code, 4 runs (300 atoms): 83 to 145 s each on one H200.", "HSE06 relaxations and searches for lower states under strain, in the DFT code, 3 runs (299 atoms): 290 to 322 s each on one H200.", "DD-r²SCAN relaxation and search for lower states of the perfect supercell, in the DFT code (300 atoms): 58 s on one H200.", "DD-r²SCAN relaxation and search for lower states, in the DFT code (299 atoms): 118 s on one H100.", "DD-r²SCAN relaxation and search for lower states, in the DFT code, 2 runs (299 atoms): 64 to 81 s each on one H200.", "r²SCAN relaxation and search for lower states of the perfect supercell, in the DFT code (300 atoms): 103 s on 32 vCPUs (AMD EPYC).", "r²SCAN relaxation and search for lower states, in the DFT code, 3 runs (299 atoms): 290 to 479 s each on 32 vCPUs (AMD EPYC)."]}